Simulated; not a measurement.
{"formula": "Fr2AgBi", "space_group": "Cmcm", "property": "Bader charges", "method": {"name": "r²SCAN+rVV10, with Bader's analysis of the density", "program": "our DFT code", "known_error": "In our tests on over 100 crystals, our DFT code's and VASP's mean charges of an element differed by 0.01 e in the median, and by about 0.3 e at most, in perchlorates, where our DFT code's match a calculation with all the electrons."}, "notes": ["A Bader charge is not an oxidation state: in a salt it's usually smaller, and in an alloy it also counts how the atoms share the space.", "Our own script averages the atoms' charges, and gives any maximum of the density on a bond between two like atoms of a non-metal or metalloid to those atoms.", "The values leave out spin–orbit coupling.", "The remaining notes are on the crystal's structure and ground state.", "Nearly all the compounds of Fr from which the hull is built are copies of like elements' compounds, so a missing competing phase is likelier than usual.", "With spin–orbit coupling a gap in r²SCAN+rVV10 is usually too narrow, so it needn't be nearer the real one than the gap without."], "caution": "The crystal's structure or ground state is in some doubt; see the notes after the results.", "values": {"mean_charges_e": {"Fr": 0.67, "Ag": -0.35, "Bi": -0.98}, "mean_basin_volumes_Å3": {"Fr": 46.1, "Ag": 34.3, "Bi": 50.9}}, "structure": {"cell": {"a": 11.961, "b": 8.454, "c": 7.02}, "sites": [["Fr", "8g", 0.1691, 0.3356, 0.25], ["Ag", "4a", 0, 0, 0], ["Bi", "4c", 0, 0.7474, 0.25]], "relaxed_in": "r²SCAN+rVV10", "starting_structure": "a guess, made by putting other elements into another crystal's structure, with its cell estimated from like compounds, by learned potentials and a fit to DFT's volumes"}, "ground_state": {"method": "r²SCAN+rVV10", "program": "our DFT code", "energy_above_hull_meV_per_atom": 0, "magnetic_order": "none"}, "notes_on_the_results": {"notes": ["The remaining notes are on the crystal's structure and ground state.", "At its size, the gap in r²SCAN+rVV10 is typically 20 to 40% too narrow, by our tests, and can be under half the real one."]}, "run_times": {"this_property": ["Our DFT code, r²SCAN+rVV10 single point with Bader charges (8 atoms, 128 k-points): 74 s on 4 vCPUs (Intel Xeon)."]}}